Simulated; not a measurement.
{"title": "Y dissolved in Ti₂AlC", "series": ["Guests in Ti₂AlC, on the Al site", "Guests in Ti₂AlC, on the Ti site", "Y in conducting carbides, on a metal's site"], "method": "Plane-wave PAW DFT in our DFT code, in a neutral periodic cell of the ideal crystal, of fixed size, at 0 K, with no zero-point energy or spin–orbit coupling. The learned potential PET-OMat-S 1.0 proposed starting structures, and gives none of the values. r²SCAN relaxed them with quicker settings: a 2×2×2 k-mesh, a smearing of 0.2 eV, coarser grids, larger cores for a host's late metals, and plane waves that fade out around 390 eV. r²SCAN's energies are single points at those structures, on a 6×6×5 mesh (interpolated from a coarser one) with that cutoff at 390 eV and a search for lower electronic and magnetic states, and are extrapolated from a smearing of 0.1 eV to none. PBEsol, RPBE and optB86b-vdW gave single points on the coarse mesh, with spin only where r²SCAN has moments and with those structures stretched to each one's own lattice, and take r²SCAN's correction for the mesh.", "definitions": "A solution energy is that of putting one guest atom in the crystal, and is positive where that costs energy. The guest comes from hexagonal close-packed Y. A removed host atom joins its own pure element (hexagonal close-packed Ti; face-centred cubic Al; diamond), so energies for different sites aren't for one equilibrium. A relaxation volume is by how much the defect would swell the crystal at a fixed shape (which the bulk modulus also assumes), from the cell's pressure. The strain energy is roughly what that swelling would take off the solution energy, and hasn't been taken off.", "known_errors": "These solution energies haven't been checked against measurements. In tests, a final mesh 1.6 times as dense moved 9 solution energies by 0.03 eV on average (0.9% of their size, and 0.06 eV at most). Cells of twice the size moved 15 solution energies by 0.05 eV on average (1.4% of their size, and 0.19 eV at most). VASP in our DFT code's place moved 9 solution energies by 0.01 eV on average (0.3% of their size, and 0.03 eV at most).", "host": {"name": "Ti₂AlC", "structure": "layered MAX phase", "space_group": "P6_3/mmc (194)", "r²SCAN lattice constants, Å": [3.055, 3.055, 13.717], "r²SCAN bulk modulus, GPa": 147, "supercell": "128 sites, at least 12.22 Å from their images", "formation energy, eV per atom": {"r²SCAN": -0.83, "PBEsol": -0.77, "RPBE": -0.74, "optB86b-vdW": -0.77}, "r²SCAN mean Bader charges, e": {"Ti": 1.45, "Al": -0.82, "C": -2.07}}, "sites": {"on the Ti site": {"solution energy, eV": {"against pure Ti": {"r²SCAN": 1.84, "PBEsol": 1.91, "RPBE": 1.77, "optB86b-vdW": 1.75}}, "agreement": "r²SCAN, PBEsol, RPBE and optB86b-vdW put it from 1.75 to 1.91 eV, a spread of 9% of r²SCAN's value.", "in r²SCAN": {"guest's nearest atoms' distances, Å": {"C": [2.4, 2.4, 2.4], "Al": [2.97, 2.98, 2.98]}, "guest's Bader charge, e": 1.57, "guest's Bader volume, Å³": 14.2, "guest's moment, μB": 0.0, "relaxation volume, Å³": 13.4, "those distances in the perfect crystal, Å": {"C": [2.1, 2.1, 2.1]}, "guest's distance from the site, Å": 0.42, "largest move of a host atom, Å": 0.5, "strain energy of the fixed cell, eV": 0.05, "atoms around the guest (x y z from it, Å)": "C 0.00 1.82 1.57; C -1.57 -0.91 1.57; C 1.58 -0.91 1.57; Al -1.96 1.13 -1.94; Al 1.96 1.13 -1.94; Al 0.00 -2.26 -1.94; Ti -3.10 0.00 0.43; Ti -1.55 2.69 0.43; Ti -1.55 -2.69 0.43; Ti 1.55 2.69 0.43; Ti 1.55 -2.69 0.43; Ti 3.10 0.00 0.43; Ti -1.51 0.87 2.68; Ti 0.00 -1.74 2.68; Ti 1.51 0.87 2.68"}}, "on the Al site": {"solution energy, eV": {"against pure Al": {"r²SCAN": 1.64, "PBEsol": 1.42, "RPBE": 1.58, "optB86b-vdW": 1.45}}, "agreement": "r²SCAN, PBEsol, RPBE and optB86b-vdW put it from 1.42 to 1.64 eV, a spread of 13% of r²SCAN's value.", "in r²SCAN": {"guest's nearest atoms' distances, Å": {"Ti": [2.95, 2.95, 2.95, 2.95, 2.95, 2.96], "Al": [3.14, 3.14, 3.15, 3.15, 3.15, 3.15]}, "guest's Bader charge, e": 0.74, "guest's Bader volume, Å³": 19.1, "guest's moment, μB": 0.0, "relaxation volume, Å³": 8.7, "those distances in the perfect crystal, Å": {"Ti": [2.89, 2.89, 2.89, 2.89, 2.89, 2.89], "Al": [3.05, 3.05, 3.05, 3.05, 3.05, 3.05]}, "guest's distance from the site, Å": 0.0, "largest move of a host atom, Å": 0.11, "strain energy of the fixed cell, eV": 0.02, "atoms around the guest (x y z from it, Å)": "Ti -1.56 -0.90 -2.33; Ti 1.57 -0.90 -2.33; Ti -1.56 -0.90 2.34; Ti 0.00 1.81 -2.33; Ti 1.57 -0.90 2.34; Ti 0.00 1.81 2.34; Al -3.14 -0.05 0.00; Al 3.14 -0.05 0.00; Al -1.53 2.75 0.00; Al 1.53 2.75 0.00; Al 1.62 -2.70 0.00; Al -1.62 -2.70 0.00"}}}, "run_times": ["r²SCAN relaxation of the perfect supercell, in our DFT code (128 atoms): 74 s on 16 vCPUs (AMD EPYC).", "r²SCAN single points at the full cutoff, on the fine mesh with a search for lower electronic states, and on the coarse mesh, in our DFT code (128 atoms): 352 s on 32 vCPUs (AMD EPYC).", "single points in PBEsol, RPBE, optB86b-vdW, in our DFT code (128 atoms): 175 s on 8 vCPUs (AMD EPYC).", "relaxations of a reference crystal or molecule in each functional, in our DFT code, 10 runs (1 to 8 atoms): 4 to 49 s each on 8 vCPUs (AMD EPYC, Intel Xeon).", "a search for single sites' forms with the learned potential PET-OMat-S 1.0, which only proposes structures, 2 runs (128 atoms): 50 to 65 s each on 4 vCPUs (Intel Xeon).", "r²SCAN relaxations of one site, in our DFT code, 2 runs (128 atoms): 96 to 107 s each on 8 vCPUs (AMD EPYC 9755).", "r²SCAN single points at the full cutoff, on the fine mesh with a search for lower electronic states, and on the coarse mesh, in our DFT code, 2 runs (128 atoms): 47 to 93 s each on one H100.", "single points in PBEsol, RPBE, optB86b-vdW, in our DFT code, 2 runs (128 atoms): 11 to 38 s each on one H100."]}